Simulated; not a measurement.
{"formula": "PbTa3(PO4)6", "space_group": "R3", "property": "magnetic ground state among collinear orders", "method": {"name": "r²SCAN", "program": "dft", "known_error": "On insulators without a U in our tests, it told rightly whether a magnet has a net moment or is an antiferromagnet in 124 of 135, missed measured ordered moments by 0.4 μB on average, and gave an order to 9 of 22 that really have none. Its competing phases and elements may have used any of our builds. Put on one zero, their energies agreed within 0.13 meV per atom in nine of ten, but about one magnetic run in fifty ended in another state."}, "notes": ["The moments are spins alone, and a site's is that within a sphere whose radius is about 0.4 of its atom's shortest bond.", "A label such as O4 counts that element's sites, in the structure's order.", "The values with spin–orbit coupling rest on a further run, with no atom moved and the spins started along c. All the others leave it out."], "caution": "Some of these results are doubtful; see the notes after them.", "structure": {"cell": {"a": 8.687, "c": 22.566}, "sites": [["Pb", "3a", 0, 0, -0.0031], ["Ta", "3a", 0, 0, 0.2167], ["Ta", "3a", 0, 0, 0.5006], ["Ta", "3a", 0, 0, 0.7157], ["P", "9b", 0.0014, 0.7125, 0.1093], ["P", "9b", 0.0687, 0.3838, 0.2746], ["O", "9b", 0.0117, 0.1851, 0.2689], ["O", "9b", 0.0267, 0.8215, 0.4566], ["O", "9b", 0.0609, 0.8487, 0.7632], ["O", "9b", 0.0772, 0.8367, 0.0578], ["O", "9b", 0.1581, 0.6871, 0.8315], ["O", "9b", 0.1685, 0.4182, 0.6078], ["O", "9b", 0.1836, 0.47, 0.2197], ["O", "9b", 0.1874, 0.4593, 0.3302]], "relaxed_in": "r²SCAN", "starting_structure": "a guess, made by putting other elements into another crystal's structure, and relaxing or resizing it with learned potentials"}, "values": {"magnetic_order": "ferromagnetic", "kind_of_order_is_decided_in_this_method": false, "net_moment_μB_per_formula_unit": 1.0, "magnetisation_T": 0.024, "site_moments_μB": {"Pb": 0.2, "O4": 0.06, "O6": 0.08}, "with_spin_orbit": {"sizes_of_spin_moments_μB": {"Pb": 0.2}, "net_spin_moment_μB_per_formula_unit": 1.0}, "without_it_on_the_same_k_points": {"sizes_of_spin_moments_μB": {"Pb": 0.2}, "net_spin_moment_μB_per_formula_unit": 1.0}, "list_of_orders": [{"order": "spins opposed in none of the Pb–Pb pairs at 8.69 Å and all at 9.04 Å", "energy_meV_per_magnetic_atom": -1.1}, {"order": "spins opposed in 2/3 of the Pb–Pb pairs at 8.69 Å and 1/3 at 9.04 Å", "energy_meV_per_magnetic_atom": -1.1}, {"order": "spins opposed in 2/3 of the Pb–Pb pairs at 8.69 Å and 2/3 at 9.04 Å", "energy_meV_per_magnetic_atom": -0.1}, {"order": "parallel spins", "energy_meV_per_magnetic_atom": 0}]}, "ground_state": {"method": "r²SCAN", "program": "dft", "energy_above_hull_meV_per_atom": 5}, "notes_on_the_results": {"notes": ["By their coarse meshes of k-points, the list's energies can be several meV off.", "The magnetic order is undecided, since the lowest states are too close to rank with confidence. One of them has opposed spins and no net moment, and the values are for another. The spins lie 8.7 Å or more apart and hardly couple, so they would be paramagnetic at all but the lowest temperatures.", "No state is clearly lower than this one, of those found from five collinear starts. The list's distances and energies, per Pb, are from rougher runs with fewer k-points, on the structure relaxed from parallel spins. With the full k-points, and relaxed only where that promised a gain, the best other state lies 0.5 meV per Pb lower. That is so slight that parallel spins are shown by convention. The gap depends on the order: in r²SCAN and on the same k-points, another state, with opposed spins and no net moment, has a gap that is 0.05 eV wider. The list leaves out the state without moments, which lies at +127.", "In r²SCAN, a gap as narrow as this crystal's is often half the real one, or less.", "By the formula's charges, its Pb has a partly filled s shell, so in the real crystal those ions may split into two valences, and have no moments. In our tests the lowest forms of BaBiO₃, SrBiO₃ and BiO₂ had two Bi sites and no moments."]}}